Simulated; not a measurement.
{"material": "Fm-3m KI(110) on I4/mcm BaTe₂(112)", "family": "junctions of semiconductors and insulators", "design": {"substrate": "BaTe2", "film": "KI", "fit": 1}, "method": "One abrupt interface between two stoichiometric slabs in vacuum, at 0 K, with the film strained to the substrate. Indices are on the axes of each space group's standard setting. Each crystal was relaxed beforehand in r²SCAN+rVV10 in VASP. The learned potential PET-MAD ranked its faces and endings, and with D3 chose the arrangement, and but for magnetic metals and some other magnets set the film's thinning and inner displacements and each slab's far face, which DFT holds as they are. r²SCAN+rVV10 in our DFT code (PAW, 480 eV, dipole correction) relaxed up to 6 Å on each side of the interface, and the same atoms of each slab alone, for up to three pairs of endings. The values are those of the pair with the highest work of separation less the cost of its two cuts, which is the potential's less what the bare slabs gain in DFT. Band edges are those of the unstrained bulk crystals in HSE06, plus any spin–orbit shift from r²SCAN in VASP, lined up by the atoms' potentials in each slab's middle, and followed to the interface along any field there.", "check_against_measurements": {"summary": "The valence offsets were compared with published measurements on 103 pairs, whatever face was measured, and the conduction offsets on 40, many of them derived from measured gaps. They were 0.91 and 0.93 eV off (root mean square). Half of the valence offsets were within 0.38 eV, but 19 missed by over 1 eV, and the worst by 3.9 eV. Sorted afterwards, those with a face that is said to be made neutral by a partly filled plane, or with a warning of a field, did no better than predicting no change, and those with a gap of over 6 eV were about 1.2 eV off. The work and the dipole are unchecked. About a fifth of the library was added after this comparison: most of its magnets, ordered alloys and semimetals, every crystal of over 24 atoms, and those with Pr, Nd or a noble gas.", "properties": {"valence offset": {"bar": "missed, with a mean error in a change of 0.92 eV, against a bar of 0.35 and 1.76 for predicting no change", "least_change_taken_as_resolved": "0.95 eV"}, "conduction offset": {"bar": "missed, with a mean error in a change of 0.70 eV, against a bar of 0.35 and 1.42 for predicting no change", "least_change_taken_as_resolved": "0.95 eV"}}}, "known_limit": "Our DFT code often warns that a k-mesh, which is shifted off Γ, lacks the crystal's symmetry. For 107 bulk crystals with that warning, the HSE06 gaps were within 0.1 eV of VASP's. Its effect on the slabs is untested.", "warnings": ["Nothing tests whether the two crystals would react, or whether this interface could be grown. Other faces, endings or oxygen contents can give very different values."], "substrate": {"formula": "BaTe2", "space_group": "I4/mcm", "lattice_lengths_A": [7.206, 7.206, 8.941], "face": "(112)", "cells_in_the_ending": 1, "outer_planes_before_relaxing": "Te, Ba₂Te₂ at 0.9 Å, Te at 1.8 Å", "hse06_gap_eV": 1.08, "r2scan_rvv10_gap_without_spin_orbit_coupling_eV": 0.75, "spin_orbit_coupling_included": true, "bare_ionisation_energy_eV": 4.09, "bare_electron_affinity_eV": 3.01}, "film": {"formula": "KI", "space_group": "Fm-3m", "lattice_lengths_A": [7.013, 7.013, 7.013], "face": "(110)", "cells_in_the_ending": 1, "outer_planes_before_relaxing": "KI, KI at 2.5 Å", "note": "The lattice lengths are the unstrained crystal's, and the bare levels the strained film's.", "hse06_gap_eV": 4.71, "r2scan_rvv10_gap_without_spin_orbit_coupling_eV": 4.57, "spin_orbit_coupling_included": true, "bare_ionisation_energy_eV": 5.99, "bare_electron_affinity_eV": 1.28}, "fit": "2 cells of KI(110) on 1 of BaTe₂(112), with [001] along [11-1], in 69.1 Å² and 74 atoms; the film is strained by +2.8% and −3.3% in the plane and −0.6% along its normal", "values": {"valence_offset_eV": -2.2, "conduction_offset_eV": 1.43, "work_of_separation_J_per_m2": 0.56, "shortest_distance_across_A": 3.46, "interface_dipole_eV": -0.3, "alignment": "straddling (type I), with the lower conduction edge in BaTe₂ and the higher valence edge in BaTe₂"}, "standard_errors": {}, "definitions": {"valence_offset_eV": "The film's valence edge less the substrate's.", "conduction_offset_eV": "The film's conduction edge less the substrate's.", "work_of_separation_J_per_m2": "The energy to part the interface into two relaxed slabs, with the film still strained.", "shortest_distance_across_A": "The shortest distance between an atom of the substrate and one of the film.", "interface_dipole_eV": "How far joining raises the film's levels against the substrate's, from where a common vacuum level puts them."}, "search": ["the learned potential PET-MAD, with D3's dispersion, relaxed 32 placings, and has a work of separation of 0.57 J/m² for this one", "BaTe₂ ends, before relaxing and in one cell of its face, in Te, Ba₂Te₂ at 0.9 Å, Te at 1.8 Å", "KI ends, before relaxing and in one cell of its face, in KI, KI at 2.5 Å"], "other_endings": [], "bonding": "shortest distance across 3.46 Å (I–Ba, the film's atom first); contacts within 1.17 times their covalent radii and 0.7 Å of both atoms' shortest: I–Ba 2.9 per nm² at 3.46 Å, K–Te 5.8 per nm² at 3.55–3.60 Å", "structure": {"cell_A": [[6.779, 0.0, 0.0], [0.0, 10.191, 0.0], [0.0, 0.0, 56.0]], "symbols": "Te Ba Ba Te Te Te Te Ba Ba Te Te Te Te Ba Ba Te Te Te Te Ba Ba Te Te Te Te Ba Ba Te Te Te Te Ba Ba Te Te Te Te Ba Ba Te Te Te K I K I K I K I K I K I K I K I K I K I K I K I K I K I K I K I", "substrate_atoms": 42, "positions_from_the_learned_potential_A": [[5.68, 7.64, 7.19], [1.09, 10.14, 8.26], [1.09, 5.15, 8.26], [4.52, 1.15, 8.11], [4.52, 3.95, 8.11], [3.59, 7.65, 9.02], [1.75, 2.55, 10.57], [4.12, 5.08, 11.5], [4.13, 0.02, 11.51], [0.75, 6.25, 11.53], [0.75, 9.03, 11.53], [6.46, 2.55, 12.44], [4.73, 7.64, 13.96], [0.29, 0.0, 14.88], [0.29, 5.1, 14.88], [3.68, 1.15, 14.88], [3.68, 3.94, 14.88], [2.63, 7.64, 15.8], [0.9, 2.55, 17.32], [3.24, 5.1, 18.24], [3.24, 0.0, 18.24], [6.63, 6.25, 18.24], [6.63, 9.04, 18.24], [5.58, 2.55, 19.16], [3.85, 7.64, 20.68], [6.19, 0.0, 21.6], [6.19, 5.1, 21.6], [2.8, 1.15, 21.6], [2.8, 3.94, 21.6], [1.75, 7.64, 22.52], [0.02, 2.55, 24.04], [2.36, 5.09, 24.97], [2.36, 0.01, 24.98], [5.75, 6.26, 24.94], [5.75, 9.03, 24.93], [4.73, 2.55, 25.91], [2.96, 7.64, 27.43], [5.37, 10.15, 28.27], [5.37, 5.13, 28.27], [1.93, 1.15, 28.34], [1.94, 3.93, 28.34], [0.89, 7.64, 29.27], [5.19, 2.55, 48.69], [1.8, 2.56, 48.81], [1.8, 0.01, 46.42], [5.19, 0.0, 46.38], [5.19, 2.55, 43.94], [1.8, 2.55, 43.94], [1.8, 0.0, 41.48], [5.19, 0.0, 41.48], [5.19, 2.55, 39.01], [1.8, 2.55, 39.01], [1.8, 0.0, 36.55], [5.19, 0.0, 36.55], [5.17, 2.55, 34.13], [1.78, 2.55, 34.08], [1.79, 10.15, 31.67], [5.17, 0.04, 31.73], [5.19, 7.64, 48.69], [1.8, 7.65, 48.81], [1.8, 5.1, 46.42], [5.19, 5.1, 46.38], [5.19, 7.65, 43.94], [1.8, 7.65, 43.94], [1.8, 5.1, 41.48], [5.19, 5.1, 41.48], [5.19, 7.65, 39.01], [1.8, 7.65, 39.01], [1.8, 5.1, 36.55], [5.19, 5.1, 36.55], [5.2, 7.65, 34.1], [1.81, 7.64, 34.14], [1.79, 5.13, 31.66], [5.16, 5.07, 31.74]], "relaxed_positions_A": [[5.68, 7.64, 7.19], [1.09, 10.14, 8.26], [1.09, 5.15, 8.26], [4.52, 1.15, 8.11], [4.52, 3.95, 8.11], [3.59, 7.65, 9.02], [1.75, 2.55, 10.57], [4.12, 5.08, 11.5], [4.13, 0.02, 11.51], [0.75, 6.25, 11.53], [0.75, 9.03, 11.53], [6.46, 2.55, 12.44], [4.73, 7.64, 13.96], [0.29, 0.0, 14.88], [0.29, 5.1, 14.88], [3.68, 1.15, 14.88], [3.68, 3.94, 14.88], [2.63, 7.64, 15.8], [0.9, 2.55, 17.32], [3.24, 5.1, 18.24], [3.24, 0.0, 18.24], [6.63, 6.25, 18.24], [6.63, 9.04, 18.24], [5.58, 2.55, 19.16], [3.85, 7.64, 20.68], [6.19, 0.0, 21.6], [6.19, 5.1, 21.6], [2.8, 1.15, 21.6], [2.8, 3.94, 21.6], [1.75, 7.64, 22.52], [0.02, 2.55, 24.04], [2.36, 5.09, 24.97], [2.36, 0.01, 24.97], [5.75, 6.25, 24.94], [5.75, 9.04, 24.94], [4.72, 2.55, 25.9], [2.96, 7.64, 27.41], [5.36, 10.16, 28.28], [5.36, 5.12, 28.28], [1.92, 1.14, 28.33], [1.93, 3.94, 28.32], [0.88, 7.64, 29.26], [5.18, 2.55, 48.69], [1.79, 2.56, 48.81], [1.8, 0.0, 46.42], [5.19, 0.0, 46.38], [5.18, 2.55, 43.94], [1.79, 2.55, 43.94], [1.79, 0.0, 41.48], [5.18, 0.0, 41.48], [5.18, 2.55, 39.01], [1.79, 2.55, 39.01], [1.79, 0.0, 36.55], [5.18, 0.0, 36.55], [5.17, 2.55, 34.13], [1.78, 2.55, 34.08], [1.79, 10.15, 31.67], [5.17, 0.03, 31.73], [5.18, 7.64, 48.69], [1.79, 7.65, 48.81], [1.8, 5.1, 46.42], [5.19, 5.1, 46.38], [5.18, 7.65, 43.94], [1.79, 7.65, 43.94], [1.79, 5.1, 41.48], [5.18, 5.1, 41.48], [5.18, 7.65, 39.01], [1.79, 7.65, 39.01], [1.79, 5.1, 36.55], [5.18, 5.1, 36.55], [5.19, 7.65, 34.11], [1.8, 7.64, 34.13], [1.79, 5.14, 31.67], [5.17, 5.08, 31.73]], "largest_force_eV_per_A": 0.01}, "run_times": ["structure search with the learned potential PET-MAD and D3 (74 atoms): 109 s on 16 vCPUs (AMD EPYC).", "r²SCAN+rVV10 potentials and edges of a bulk crystal in our DFT code, 2 runs (2 to 6 atoms): 4 to 13 s each on 16 vCPUs (AMD EPYC, Intel Xeon).", "HSE06 band edges of a bulk crystal in our DFT code, 2 runs (2 to 6 atoms): 7 to 25 s each on 16 vCPUs (AMD EPYC).", "r²SCAN+rVV10 relaxation of a slab in our DFT code, 3 runs (32 to 74 atoms): 20 to 175 s each on 16 vCPUs (AMD EPYC, Intel Xeon).", "r²SCAN+rVV10 single point of a slab in our DFT code, 3 runs (32 to 74 atoms): 13 to 59 s each on 16 vCPUs (AMD EPYC)."]}